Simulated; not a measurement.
{"material": "P2₁/c La₂Si₂O₇(011) on Pbcn CaNb₂O₆(110)", "family": "junctions of semiconductors and insulators", "design": {"substrate": "CaNb2O6", "film": "La2Si2O7", "fit": 1}, "method": "One abrupt interface between two stoichiometric slabs in vacuum, at 0 K, with the film strained to the substrate. Indices are on the axes of each space group's standard setting. Each crystal was relaxed beforehand in r²SCAN+rVV10 in VASP. The learned potential PET-MAD ranked its faces and endings, and with D3 chose the arrangement, and but for magnetic metals and some other magnets set the film's thinning and inner displacements and each slab's far face, which DFT holds as they are. r²SCAN+rVV10 in our DFT code (PAW, 480 eV, dipole correction) relaxed up to 6 Å on each side of the interface, and the same atoms of each slab alone, for up to three pairs of endings. The values are those of the pair with the highest work of separation less the cost of its two cuts, which is the potential's less what the bare slabs gain in DFT. Band edges are those of the unstrained bulk crystals in HSE06, plus any spin–orbit shift from r²SCAN in VASP, lined up by the atoms' potentials in each slab's middle, and followed to the interface along any field there.", "check_against_measurements": {"summary": "The valence offsets were compared with published measurements on 103 pairs, whatever face was measured, and the conduction offsets on 40, many of them derived from measured gaps. They were 0.91 and 0.93 eV off (root mean square). Half of the valence offsets were within 0.38 eV, but 19 missed by over 1 eV, and the worst by 3.9 eV. Sorted afterwards, those with a face that is said to be made neutral by a partly filled plane, or with a warning of a field, did no better than predicting no change, and those with a gap of over 6 eV were about 1.2 eV off. The work and the dipole are unchecked. About a fifth of the library was added after this comparison: most of its magnets, ordered alloys and semimetals, every crystal of over 24 atoms, and those with Pr, Nd or a noble gas.", "properties": {"valence offset": {"bar": "missed, with a mean error in a change of 0.92 eV, against a bar of 0.35 and 1.76 for predicting no change", "least_change_taken_as_resolved": "0.95 eV"}, "conduction offset": {"bar": "missed, with a mean error in a change of 0.70 eV, against a bar of 0.35 and 1.42 for predicting no change", "least_change_taken_as_resolved": "0.95 eV"}}}, "warnings": ["Only those faces of CaNb₂O₆ that have small cells were tried, so it may have one of lower energy.", "Only those faces of La₂Si₂O₇ that have small cells were tried, so it may have one of lower energy.", "Nothing tests how far the two crystals would react in time, or whether this interface could be grown. Other faces, endings or oxygen contents can give very different values."], "caution": "Some of these results are doubtful; see the notes after them.", "substrate": {"formula": "CaNb2O6", "space_group": "Pbcn", "lattice_lengths_A": [14.981, 5.737, 5.206], "face": "(110)", "cells_in_the_ending": 1, "outer_planes_before_relaxing": "O₂, Nb₂O₂ at 0.7 Å, Ca₂O₂ at 1.1 Å, O₂ at 1.8 Å (the cut goes through a plane of O₄, and leaves it partly filled, with O₂)", "on_the_relaxed_bare_face": "each element's outermost atom lies at a depth of 0.0 Å for O, 1.1 Å for Nb and 1.3 Å for Ca", "hse06_gap_eV": 5.28, "r2scan_rvv10_gap_without_spin_orbit_coupling_eV": 4.18, "spin_orbit_coupling_included": true, "bare_ionisation_energy_eV": 8.48, "bare_electron_affinity_eV": 3.19}, "film": {"formula": "La2Si2O7", "space_group": "P2_1/c", "lattice_lengths_A": [5.424, 8.746, 14.177], "face": "(011)", "cells_in_the_ending": 1, "outer_planes_before_relaxing": "La, La at 0.4 Å, O₂ at 0.9 Å, O₃ at 1.4 Å (the cut goes through a plane of La₂O, and leaves it partly filled, with La)", "on_the_relaxed_bare_face": "each element's outermost atom lies at a depth of 0.0 Å for La, 0.3 Å for O and 1.4 Å for Si", "note": "The lattice lengths are the unstrained crystal's, and the bare levels the strained film's.", "hse06_gap_eV": 6.95, "r2scan_rvv10_gap_without_spin_orbit_coupling_eV": 5.57, "spin_orbit_coupling_included": true, "bare_ionisation_energy_eV": 5.08, "bare_electron_affinity_eV": -1.86}, "fit": "1 cell of La₂Si₂O₇(011) on 1 of CaNb₂O₆(110), with [100] along [001], in 83.5 Å² and 276 atoms; the film is strained by +1.7% and −4.0% in the plane and +0.9% along its normal", "values": {"valence_offset_eV": 1.38, "conduction_offset_eV": 3.05, "work_of_separation_J_per_m2": 1.25, "shortest_distance_across_A": 1.99, "interface_dipole_eV": -2.01, "alignment": "staggered (type II), with the lower conduction edge in CaNb₂O₆ and the higher valence edge in La₂Si₂O₇"}, "standard_errors": {}, "definitions": {"valence_offset_eV": "The film's valence edge less the substrate's.", "conduction_offset_eV": "The film's conduction edge less the substrate's.", "work_of_separation_J_per_m2": "The energy to part the interface into two relaxed slabs, with the film still strained.", "shortest_distance_across_A": "The shortest distance between an atom of the substrate and one of the film.", "interface_dipole_eV": "How far joining raises the film's levels against the substrate's, from where a common vacuum level puts them."}, "search": ["the learned potential PET-MAD, with D3's dispersion, relaxed 32 placings, and has a work of separation of 1.39 J/m² for this one", "CaNb₂O₆ ends, before relaxing and in one cell of its face, in O₂, Nb₂O₂ at 0.7 Å, Ca₂O₂ at 1.1 Å, O₂ at 1.8 Å (the cut goes through a plane of O₄, and leaves it partly filled, with O₂)", "La₂Si₂O₇ ends, before relaxing and in one cell of its face, in La, La at 0.4 Å, O₂ at 0.9 Å, O₃ at 1.4 Å (the cut goes through a plane of La₂O, and leaves it partly filled, with La)"], "other_endings": [], "bonding": "shortest distance across 1.99 Å (O–Nb, the film's atom first); contacts within 1.17 times their covalent radii and 0.7 Å of both atoms' shortest: O–Nb 2.4 per nm² at 1.99–2.11 Å, La–O 7.2 per nm² at 2.45–3.15 Å", "structure": {"cell_A": [[5.206, 0.0, 0.0], [0.0, 16.042, 0.0], [0.0, 0.0, 57.6]], "symbols": "O O O O Nb Nb O O Ca Ca O O O O O O Nb Nb Nb Nb O O O O O O Ca Ca O O Nb Nb O O O O O O O O Nb Nb O O Ca Ca O O O O O O Nb Nb Nb Nb O O O O O O Ca Ca O O Nb Nb O O O O O O O O Nb Nb O O Ca Ca O O O O O O Nb Nb Nb Nb O O O O O O Ca Ca O O Nb Nb O O O O O O O O Nb Nb O O Ca Ca O O O O O O Nb Nb Nb Nb O O O O O O Ca Ca O O Nb Nb O O O O La La O O O O O La O Si O O Si O Si Si O O O La O O O O La O O O Si Si O Si O O Si O La O O O O O La La La La O O O O O La O Si O O Si O Si Si O O O La O O O O La O O O Si Si O Si O O Si O La O O O O O La La La La O O O O O La O Si O O Si O Si Si O O O La O O O O La O O O Si Si O Si O O Si O La O O O O O La La", "substrate_atoms": 144, "positions_from_the_learned_potential_A": [[2.84, 6.63, 6.87], [4.97, 14.65, 6.87], [2.11, 3.98, 7.83], [0.49, 12.01, 7.83], [3.41, 5.32, 7.94], [4.4, 13.34, 7.94], [2.98, 1.2, 7.87], [4.83, 9.22, 7.87], [1.3, 15.75, 8.2], [1.3, 7.73, 8.2], [0.02, 5.85, 8.44], [2.58, 13.88, 8.45], [3.27, 11.51, 8.98], [4.55, 3.49, 8.98], [0.09, 13.9, 9.51], [2.51, 5.89, 9.51], [3.54, 1.84, 9.41], [4.27, 9.86, 9.41], [1.62, 12.43, 9.58], [0.98, 4.41, 9.57], [5.12, 0.77, 9.69], [2.69, 8.79, 9.69], [1.93, 2.83, 10.24], [0.68, 10.85, 10.23], [0.11, 8.4, 10.43], [2.49, 0.37, 10.43], [3.86, 14.66, 11.16], [3.95, 6.64, 11.16], [2.1, 13.15, 11.16], [0.51, 5.13, 11.16], [1.59, 9.14, 11.47], [1.02, 1.12, 11.47], [3.27, 10.29, 11.63], [4.53, 2.26, 11.64], [2.12, 7.61, 12.23], [0.49, 15.63, 12.22], [3.11, 4.74, 12.32], [4.7, 12.76, 12.32], [1.96, 2.02, 12.9], [0.65, 10.04, 12.9], [3.64, 3.2, 13.06], [4.16, 11.22, 13.06], [3.09, 15.22, 13.25], [4.72, 7.2, 13.25], [1.3, 13.71, 13.47], [1.3, 5.69, 13.47], [5.15, 3.88, 14.05], [2.66, 11.91, 14.05], [3.25, 9.47, 14.38], [4.56, 1.45, 14.38], [0.06, 11.63, 14.78], [2.54, 3.61, 14.78], [3.64, 15.84, 14.82], [4.16, 7.82, 14.82], [1.56, 10.46, 15.06], [1.04, 2.44, 15.06], [5.15, 14.67, 15.11], [2.66, 6.65, 15.11], [1.96, 0.79, 15.51], [0.65, 8.81, 15.51], [0.06, 6.37, 15.84], [2.54, 14.39, 15.84], [3.9, 12.58, 16.42], [3.9, 4.56, 16.42], [2.11, 11.08, 16.64], [0.49, 3.06, 16.64], [1.56, 7.05, 16.83], [1.04, 15.07, 16.83], [3.25, 8.24, 16.98], [4.56, 0.22, 16.98], [2.11, 5.54, 17.59], [0.49, 13.56, 17.59], [3.09, 2.67, 17.65], [4.72, 10.69, 17.65], [1.96, 16.01, 18.26], [0.65, 7.98, 18.26], [3.64, 1.15, 18.41], [4.16, 9.17, 18.41], [3.09, 13.17, 18.6], [4.72, 5.15, 18.6], [1.3, 11.66, 18.82], [1.3, 3.64, 18.82], [5.15, 1.83, 19.41], [2.66, 9.85, 19.41], [3.25, 7.42, 19.74], [4.56, 15.44, 19.74], [0.06, 9.58, 20.14], [2.54, 1.55, 20.14], [3.64, 13.79, 20.18], [4.16, 5.77, 20.18], [1.56, 8.4, 20.42], [1.04, 0.38, 20.42], [5.15, 12.62, 20.47], [2.66, 4.6, 20.47], [1.96, 14.78, 20.86], [0.65, 6.76, 20.86], [0.06, 4.32, 21.19], [2.54, 12.34, 21.19], [3.9, 10.53, 21.78], [3.9, 2.51, 21.78], [2.11, 9.03, 22.0], [0.49, 1.0, 22.0], [1.56, 5.0, 22.19], [1.04, 13.02, 22.19], [3.25, 6.19, 22.34], [4.56, 14.21, 22.34], [2.12, 3.48, 22.94], [0.48, 11.52, 22.96], [3.1, 0.58, 23.04], [4.74, 8.65, 22.98], [1.91, 13.98, 23.66], [0.67, 5.93, 23.62], [3.61, 15.08, 23.77], [4.21, 7.11, 23.71], [3.05, 11.16, 23.98], [4.75, 3.03, 24.17], [1.31, 9.6, 24.13], [1.33, 1.57, 24.11], [5.06, 15.87, 24.85], [2.76, 7.86, 24.77], [3.3, 5.42, 25.01], [4.51, 13.41, 25.02], [0.14, 7.53, 25.46], [2.43, 15.52, 25.59], [3.6, 11.75, 25.57], [4.19, 3.86, 25.67], [1.66, 6.42, 25.82], [0.91, 14.39, 25.86], [5.06, 10.47, 25.76], [2.64, 2.54, 25.82], [1.95, 12.8, 26.32], [0.66, 4.81, 26.31], [5.17, 2.53, 27.05], [2.46, 10.33, 26.58], [3.91, 8.56, 26.81], [3.92, 0.67, 26.85], [2.22, 7.13, 27.32], [0.14, 14.93, 27.41], [1.76, 3.09, 27.54], [0.87, 11.01, 27.51], [3.16, 4.39, 27.48], [4.64, 12.23, 27.46], [2.63, 1.74, 28.33], [0.09, 9.61, 28.37], [1.57, 5.71, 50.73], [1.57, 15.62, 50.4], [0.05, 7.37, 50.45], [2.67, 7.62, 50.08], [4.02, 15.32, 50.18], [1.4, 13.6, 49.78], [3.4, 4.61, 50.07], [1.38, 9.64, 49.43], [0.3, 1.16, 49.19], [4.11, 7.58, 49.32], [0.62, 4.54, 49.07], [2.8, 1.29, 49.2], [4.12, 0.38, 49.0], [2.72, 11.5, 48.75], [4.25, 4.78, 48.7], [1.5, 12.56, 48.56], [4.4, 8.99, 48.62], [0.24, 11.56, 48.44], [4.09, 6.35, 48.24], [1.54, 2.67, 47.77], [4.08, 15.83, 47.45], [3.8, 3.81, 47.5], [1.84, 9.29, 47.29], [1.64, 13.45, 47.19], [4.04, 10.6, 46.8], [1.35, 6.95, 46.21], [0.18, 1.69, 46.05], [1.2, 4.27, 45.94], [4.16, 0.64, 46.07], [1.53, 8.54, 45.9], [2.84, 1.55, 45.81], [1.54, 13.02, 45.64], [2.74, 11.98, 45.26], [0.21, 9.15, 45.19], [1.38, 5.69, 45.22], [0.18, 12.21, 45.23], [4.08, 3.68, 45.09], [2.77, 8.88, 44.93], [4.42, 15.79, 44.75], [1.75, 14.27, 44.65], [2.73, 5.61, 44.31], [0.18, 5.74, 44.1], [1.46, 0.61, 43.95], [4.05, 13.71, 43.77], [1.47, 10.61, 43.5], [4.06, 7.67, 43.32], [0.13, 2.54, 43.18], [2.79, 2.67, 42.95], [3.76, 10.05, 42.62], [1.1, 8.53, 42.52], [2.75, 15.44, 42.34], [1.43, 4.6, 42.19], [0.13, 12.11, 42.04], [4.14, 2.6, 42.05], [0.1, 15.18, 42.08], [2.78, 12.35, 42.01], [3.98, 11.31, 41.63], [2.71, 6.74, 41.47], [3.98, 15.77, 41.35], [1.38, 7.64, 41.21], [4.39, 3.96, 41.23], [0.14, 6.62, 41.13], [4.15, 1.31, 41.06], [1.45, 13.81, 40.53], [3.95, 10.87, 40.07], [3.67, 14.95, 40.01], [1.83, 4.44, 39.93], [1.54, 8.52, 39.86], [4.04, 5.58, 39.4], [1.34, 2.04, 38.87], [0.15, 12.77, 38.8], [1.1, 15.44, 38.69], [4.11, 11.76, 38.72], [1.51, 3.63, 38.58], [2.78, 12.66, 38.45], [1.51, 8.09, 38.29], [2.71, 7.05, 37.91], [0.19, 4.22, 37.85], [1.35, 0.76, 37.87], [0.15, 7.29, 37.89], [4.05, 14.8, 37.75], [2.74, 3.95, 37.58], [4.39, 10.86, 37.41], [1.72, 9.35, 37.31], [2.7, 0.68, 36.97], [0.15, 0.81, 36.75], [1.43, 11.73, 36.61], [4.02, 8.78, 36.43], [1.44, 5.68, 36.16], [4.03, 2.74, 35.98], [0.1, 13.66, 35.83], [2.76, 13.79, 35.61], [3.74, 5.12, 35.27], [1.07, 3.6, 35.18], [2.72, 10.52, 35.0], [1.41, 15.72, 34.84], [0.1, 7.18, 34.7], [4.11, 13.72, 34.73], [0.11, 10.31, 34.92], [2.76, 7.42, 34.7], [3.95, 6.38, 34.29], [2.64, 1.86, 34.07], [4.03, 10.86, 34.1], [1.28, 2.72, 33.83], [4.3, 15.13, 34.0], [0.09, 1.63, 33.91], [4.16, 12.44, 33.75], [1.36, 8.82, 33.15], [3.94, 5.89, 32.76], [3.98, 9.96, 32.78], [1.73, 15.49, 32.55], [1.16, 3.56, 32.42], [4.02, 0.56, 32.09], [1.92, 13.16, 31.2], [5.18, 7.9, 31.46], [1.6, 10.47, 31.33], [3.96, 6.83, 31.42], [1.47, 14.78, 31.13], [2.67, 7.82, 31.41], [1.46, 2.82, 30.96], [2.99, 2.39, 31.09], [5.13, 14.83, 30.72], [1.21, 11.83, 30.59], [0.28, 1.8, 30.67], [3.87, 9.68, 30.54], [2.53, 15.38, 30.07], [4.04, 5.9, 30.13], [1.41, 3.8, 29.58], [1.92, 11.77, 29.06], [4.83, 11.94, 30.38], [4.14, 3.79, 29.61], [3.82, 13.7, 29.21]], "relaxed_positions_A": [[2.84, 6.63, 6.87], [4.97, 14.65, 6.87], [2.11, 3.98, 7.83], [0.49, 12.01, 7.83], [3.41, 5.32, 7.94], [4.4, 13.34, 7.94], [2.98, 1.2, 7.87], [4.83, 9.22, 7.87], [1.3, 15.75, 8.2], [1.3, 7.73, 8.2], [0.02, 5.85, 8.44], [2.58, 13.88, 8.45], [3.27, 11.51, 8.98], [4.55, 3.49, 8.98], [0.09, 13.9, 9.51], [2.51, 5.89, 9.51], [3.54, 1.84, 9.41], [4.27, 9.86, 9.41], [1.62, 12.43, 9.58], [0.98, 4.41, 9.57], [5.12, 0.77, 9.69], [2.69, 8.79, 9.69], [1.93, 2.83, 10.24], [0.68, 10.85, 10.23], [0.11, 8.4, 10.43], [2.49, 0.37, 10.43], [3.86, 14.66, 11.16], [3.95, 6.64, 11.16], [2.1, 13.15, 11.16], [0.51, 5.13, 11.16], [1.59, 9.14, 11.47], [1.02, 1.12, 11.47], [3.27, 10.29, 11.63], [4.53, 2.26, 11.64], [2.12, 7.61, 12.23], [0.49, 15.63, 12.22], [3.11, 4.74, 12.32], [4.7, 12.76, 12.32], [1.96, 2.02, 12.9], [0.65, 10.04, 12.9], [3.64, 3.2, 13.06], [4.16, 11.22, 13.06], [3.09, 15.22, 13.25], [4.72, 7.2, 13.25], [1.3, 13.71, 13.47], [1.3, 5.69, 13.47], [5.15, 3.88, 14.05], [2.66, 11.91, 14.05], [3.25, 9.47, 14.38], [4.56, 1.45, 14.38], [0.06, 11.63, 14.78], [2.54, 3.61, 14.78], [3.64, 15.84, 14.82], [4.16, 7.82, 14.82], [1.56, 10.46, 15.06], [1.04, 2.44, 15.06], [5.15, 14.67, 15.11], [2.66, 6.65, 15.11], [1.96, 0.79, 15.51], [0.65, 8.81, 15.51], [0.06, 6.37, 15.84], [2.54, 14.39, 15.84], [3.9, 12.58, 16.42], [3.9, 4.56, 16.42], [2.11, 11.08, 16.64], [0.49, 3.06, 16.64], [1.56, 7.05, 16.83], [1.04, 15.07, 16.83], [3.25, 8.24, 16.98], [4.56, 0.22, 16.98], [2.11, 5.54, 17.59], [0.49, 13.56, 17.59], [3.09, 2.67, 17.65], [4.72, 10.69, 17.65], [1.96, 16.01, 18.26], [0.65, 7.98, 18.26], [3.64, 1.15, 18.41], [4.16, 9.17, 18.41], [3.09, 13.17, 18.6], [4.72, 5.15, 18.6], [1.3, 11.66, 18.82], [1.3, 3.64, 18.82], [5.15, 1.83, 19.41], [2.66, 9.85, 19.41], [3.25, 7.42, 19.74], [4.56, 15.44, 19.74], [0.06, 9.58, 20.14], [2.54, 1.55, 20.14], [3.64, 13.79, 20.18], [4.16, 5.77, 20.18], [1.56, 8.4, 20.42], [1.04, 0.38, 20.42], [5.15, 12.62, 20.47], [2.66, 4.6, 20.47], [1.96, 14.78, 20.86], [0.65, 6.76, 20.86], [0.06, 4.32, 21.19], [2.54, 12.34, 21.19], [3.9, 10.53, 21.78], [3.9, 2.51, 21.78], [2.11, 9.03, 22.0], [0.49, 1.0, 22.0], [1.56, 5.0, 22.19], [1.04, 13.02, 22.19], [3.25, 6.19, 22.34], [4.56, 14.21, 22.34], [2.12, 3.47, 22.93], [0.48, 11.51, 22.94], [3.09, 0.58, 23.02], [4.74, 8.64, 22.97], [1.91, 13.97, 23.64], [0.66, 5.92, 23.61], [3.6, 15.09, 23.78], [4.21, 7.11, 23.74], [3.06, 11.16, 23.96], [4.75, 3.04, 24.14], [1.31, 9.6, 24.16], [1.32, 1.58, 24.14], [5.05, 15.88, 24.83], [2.75, 7.86, 24.77], [3.29, 5.41, 25.01], [4.52, 13.41, 25.0], [0.14, 7.52, 25.46], [2.42, 15.52, 25.56], [3.61, 11.74, 25.57], [4.17, 3.82, 25.66], [1.66, 6.38, 25.83], [0.9, 14.37, 25.85], [5.06, 10.46, 25.75], [2.65, 2.54, 25.81], [1.97, 12.82, 26.32], [0.64, 4.8, 26.32], [5.18, 2.5, 26.99], [2.45, 10.33, 26.56], [3.91, 8.56, 26.83], [3.89, 0.65, 26.87], [2.23, 7.11, 27.32], [0.14, 14.94, 27.39], [1.74, 3.1, 27.59], [0.88, 11.03, 27.53], [3.16, 4.37, 27.47], [4.65, 12.25, 27.42], [2.59, 1.73, 28.32], [0.08, 9.62, 28.35], [1.58, 5.71, 50.76], [1.58, 15.62, 50.43], [0.06, 7.37, 50.48], [2.67, 7.62, 50.11], [4.02, 15.33, 50.21], [1.41, 13.6, 49.81], [3.4, 4.61, 50.11], [1.39, 9.64, 49.46], [0.31, 1.16, 49.22], [4.11, 7.58, 49.35], [0.62, 4.54, 49.1], [2.81, 1.29, 49.23], [4.12, 0.39, 49.03], [2.72, 11.5, 48.78], [4.25, 4.78, 48.73], [1.51, 12.56, 48.59], [4.41, 8.99, 48.65], [0.24, 11.56, 48.47], [4.1, 6.35, 48.27], [1.55, 2.67, 47.8], [4.08, 15.83, 47.48], [3.81, 3.81, 47.53], [1.85, 9.29, 47.32], [1.65, 13.45, 47.22], [4.05, 10.61, 46.83], [1.36, 6.95, 46.24], [0.19, 1.69, 46.08], [1.2, 4.27, 45.97], [4.17, 0.64, 46.1], [1.54, 8.54, 45.93], [2.85, 1.55, 45.84], [1.55, 13.02, 45.67], [2.75, 11.98, 45.29], [0.22, 9.15, 45.22], [1.38, 5.69, 45.25], [0.19, 12.22, 45.26], [4.09, 3.68, 45.12], [2.78, 8.88, 44.96], [4.43, 15.79, 44.78], [1.76, 14.27, 44.68], [2.74, 5.61, 44.34], [0.19, 5.74, 44.13], [1.46, 0.61, 43.98], [4.06, 13.71, 43.8], [1.47, 10.61, 43.53], [4.07, 7.67, 43.35], [0.14, 2.55, 43.21], [2.8, 2.68, 42.98], [3.77, 10.05, 42.65], [1.11, 8.53, 42.55], [2.76, 15.44, 42.37], [1.44, 4.61, 42.22], [0.14, 12.11, 42.07], [4.15, 2.6, 42.08], [0.11, 15.18, 42.11], [2.79, 12.35, 42.04], [3.99, 11.31, 41.67], [2.72, 6.74, 41.5], [3.99, 15.77, 41.38], [1.39, 7.64, 41.24], [4.4, 3.96, 41.26], [0.14, 6.62, 41.16], [4.16, 1.32, 41.09], [1.46, 13.82, 40.56], [3.96, 10.88, 40.1], [3.67, 14.95, 40.04], [1.84, 4.45, 39.96], [1.54, 8.52, 39.89], [4.05, 5.58, 39.43], [1.35, 2.04, 38.9], [0.16, 12.77, 38.83], [1.11, 15.44, 38.72], [4.12, 11.76, 38.75], [1.52, 3.63, 38.61], [2.79, 12.66, 38.48], [1.52, 8.09, 38.32], [2.72, 7.05, 37.94], [0.19, 4.22, 37.88], [1.36, 0.76, 37.9], [0.16, 7.29, 37.92], [4.06, 14.8, 37.78], [2.75, 3.95, 37.62], [4.4, 10.86, 37.44], [1.73, 9.35, 37.34], [2.71, 0.68, 37.0], [0.16, 0.82, 36.78], [1.44, 11.73, 36.64], [4.03, 8.79, 36.46], [1.45, 5.69, 36.19], [4.04, 2.74, 36.01], [0.11, 13.66, 35.86], [2.77, 13.79, 35.64], [3.74, 5.13, 35.3], [1.08, 3.61, 35.21], [2.73, 10.52, 35.03], [1.41, 15.72, 34.88], [0.11, 7.18, 34.73], [4.12, 13.72, 34.77], [0.12, 10.31, 34.93], [2.76, 7.43, 34.7], [3.96, 6.38, 34.32], [2.65, 1.86, 34.06], [4.03, 10.87, 34.13], [1.29, 2.73, 33.86], [4.31, 15.13, 34.02], [0.1, 1.63, 33.92], [4.16, 12.45, 33.76], [1.37, 8.83, 33.24], [3.96, 5.88, 32.78], [3.97, 9.98, 32.81], [1.73, 15.53, 32.51], [1.17, 3.57, 32.43], [4.03, 0.58, 32.15], [1.91, 13.18, 31.19], [5.19, 7.91, 31.48], [1.59, 10.47, 31.33], [3.97, 6.84, 31.45], [1.45, 14.8, 31.11], [2.68, 7.81, 31.43], [1.45, 2.82, 30.98], [2.98, 2.39, 31.06], [5.1, 14.85, 30.73], [1.21, 11.83, 30.6], [0.27, 1.83, 30.66], [3.88, 9.67, 30.6], [2.46, 15.36, 29.99], [4.06, 5.9, 30.16], [1.41, 3.8, 29.56], [1.93, 11.75, 29.06], [4.84, 11.95, 30.35], [4.13, 3.82, 29.65], [3.8, 13.71, 29.24]], "largest_force_eV_per_A": 0.075}, "notes_on_the_results": {"warnings": ["CaNb₂O₆'s bare levels, and so the dipole, are those of its partly filled plane, and may be far from a real surface's. So may the line-up, where the crystals hardly bond.", "Alone, the slab of La₂Si₂O₇ has states deep in its gap, as a face that isn't fully reconstructed does. Its bare levels, the dipole and the work may therefore be far from a real surface's, and so may the line-up where the crystals hardly bond."]}, "run_times": ["structure search with the learned potential PET-MAD and D3 (276 atoms): 912 s on 16 vCPUs (AMD EPYC).", "r²SCAN+rVV10 potentials and edges of a bulk crystal in our DFT code, 2 runs (36 to 44 atoms): 11 to 12 s each on 16 vCPUs (AMD EPYC).", "HSE06 band edges of a bulk crystal in our DFT code, 2 runs (36 to 44 atoms): 19 to 21 s each on 60 vCPUs (AMD EPYC).", "r²SCAN+rVV10 relaxation of a slab in our DFT code, 3 runs (132 to 276 atoms): 151 to 1,252 s each on 16 vCPUs (AMD EPYC).", "r²SCAN+rVV10 single point of a slab in our DFT code, 3 runs (132 to 276 atoms): 67 to 317 s each on 16 vCPUs (AMD EPYC, Intel Xeon)."]}